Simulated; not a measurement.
{"formula": "Ba2Ga2SiO7", "space_group": "P2_1", "property": "band gap", "method": {"name": "HSE06, without phonons or spin–orbit coupling, but for the values that name the coupling", "program": "dft"}, "notes": ["Coordinates of k are in the reciprocal axes of the conventional cell."], "structure": {"cell": {"a": 5.602, "b": 8.142, "c": 8.146, "beta": 89.99}, "sites": [["Ba", "2a", 0.0022, 0, 0.0919], ["Ba", "2a", 0.0144, 0.6757, 0.4176], ["Ga", "2a", 0.4751, 0.4773, 0.6082], ["Ga", "2a", 0.4994, 0.3354, 0.2456], ["Si", "2a", 0.4616, 0.1953, 0.8902], ["O", "2a", 0.2064, 0.9796, 0.3869], ["O", "2a", 0.2531, 0.6953, 0.1038], ["O", "2a", 0.3129, 0.6654, 0.6808], ["O", "2a", 0.318, 0.4144, 0.4157], ["O", "2a", 0.3307, 0.2518, 0.0647], ["O", "2a", 0.3386, 0.0158, 0.8441], ["O", "2a", 0.3494, 0.3217, 0.7543]], "relaxed_in": "r²SCAN", "starting_structure": "a guess, made by putting other elements into another crystal's structure, and relaxing or resizing it with learned potentials"}, "values": {"band_gap_eV": 5.09, "gap_type": "direct", "valence_top_at": "Γ", "conduction_bottom_at": "Γ", "least_direct_gap_eV": 5.09, "band_gap_with_spin_orbit_eV": 5.08}, "ground_state": {"method": "r²SCAN", "program": "dft", "energy_above_hull_meV_per_atom": 0, "band_gap_eV": 3.99, "magnetic_order": "none"}, "notes_on_the_results": {"notes": ["The valence bands are as high at the zone-boundary point k = (0.5, 0, 0.5), to within 0.01 eV.", "The gap with spin–orbit coupling is HSE06's, less the 0.01 eV that the coupling takes from the gap in r²SCAN on this structure."], "on_the_method": {"known_error": "In our tests on crystals other than halides to which it gave 4 to 6 eV, HSE06 missed 14 measured band gaps by 0.4 eV on average, nearly always too narrow, and 28 edges of absorption by as much, either way."}}, "run_times": {"this_property": ["HSE06 single point with band energies (24 atoms, 16 k-points, bands at 4 k-points): 33 s on 16 vCPUs (AMD EPYC).", "r²SCAN+SOC single point with band energies (24 atoms, 24 k-points, with a search for the band edges over many further k-points): 2.0 min on 16 vCPUs (AMD EPYC).", "Together these used 41 vCPU-minutes.", "Of these, the runs added for a study of the band edges with spin–orbit coupling (methods run: r²SCAN+SOC) used 33 vCPU-minutes.", "A calculation may also rest on runs that weren't added for it."]}}